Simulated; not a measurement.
{"subject": "Segregation of Si to the (11-22)[1-100] symmetric tilt boundary of Ru (hcp)", "series": ["Guests at the (11-22)[1-100] symmetric tilt boundary of Ru (hcp), in which the guest changes", "Si at the grain boundaries of Ru (hcp), in which the boundary changes", "Si at the (11-22)[1-100] symmetric tilt boundary of hcp metals, in which the host changes"], "method": "Plane-wave PAW r²SCAN, at a cutoff of 450 eV, with no spin–orbit coupling, zero-point energy or entropy. The periodic cell has 176 sites and one guest for every 0.95 nm² of the boundary, 10.1 Å from its images. Its size is fixed, and its second boundary, whose atoms are held, is 12.7 Å away. The learned potential PET-MAD proposed forms at the boundary from 46 starts. r²SCAN relaxed 5 of those forms, mostly the likeliest to be lowest. The perfect crystal, in a cell of 96 sites, was searched likewise. The starts had the guest both on sites and in holes, and an atom that it replaces goes to the perfect crystal. A guest beside a vacancy wasn't tried, and a large one may lie lower there. Relaxations ran to 0.015 eV/Å, looser than the program's default, on 4 k-points with a Gaussian smearing of 0.25 eV. Each energy is a single point on 25 k-points, at a smearing of 0.15 eV, with a search for lower electronic states, extrapolated to no smearing. In those the program solves a few k-points and interpolates to the rest, which isn't its default, and the search's trials take a coarser mesh. The other cells' meshes are about as dense. The other methods are such single points on r²SCAN's lowest structures, scaled to their own volume of Ru: PBEsol (360 eV, lengths × 0.9954) and RPBE (360 eV, lengths × 1.0116). Neighbours are an element's atoms up to 1.25 times as far as its nearest. A segregation energy is a form's energy less that of the guest's lowest form in the perfect crystal, so a negative one means that the boundary binds it. Whether the guest would dissolve or precipitate isn't tested.", "known_errors": "In our tests on 14 cases in metals, twice the area moved the lowest segregation energy by 0.04 eV on average (6% of the mean size, and at most 0.20 eV), and the change in the work of separation by 0.05 eV on average (5% of the mean size, and at most 0.39 eV). Harder searches on other potentials found a form over 0.05 eV lower, in the bulk or at the boundary, in none of 40 random cases, and on the faces in 1 of 40.", "lab_check": "This sort missed its lab check, of segregation energies in metals. Differences between guests' enthalpies in one metal were off by 0.43 eV, or 139% of their measured size. The median of three of our higher-energy boundaries stood for a polycrystal. Ours is the lowest site's energy at 0 K, while a measurement is made hot, and averages over many sites.", "clean_boundary": {"method": "r²SCAN", "crystal": "hcp", "disorientation_deg": 64.8, "energy_J_m2": 0.768, "excess_volume_A": 0.13, "work_of_separation_J_m2": 6.07, "roomiest_hole_radius_A": 2.03, "roomiest_hole_radius_in_the_bulk_A": 1.89, "repeat_in_coincidence_cells": 1, "found_by": "A search of 2,347 trials on interatomic potentials, ranked by the learned PET-MAD, varied the grains' slide, the boundary's number of atoms and its repeat, at the crystal's composition. r²SCAN relaxed the lowest candidates, and this is the lowest of those that ended soundly, or the simplest that ties with it."}, "in_the_perfect_crystal": [{"form": "in place of Ru", "r²SCAN": {"site_without_the_guest": {"neighbours": "12 Ru at a mean 2.67 Å", "Voronoi_volume_A3": 13.5}, "guest_to_neighbours_A": {"Ru": [2.64, 2.64, 2.64, 2.64, 2.64, 2.64, 2.71, 2.71, 2.71, 2.71, 2.71, 2.71]}, "guest_Voronoi_volume_A3": 13.5, "largest_move_of_the_host_A": 0.02, "guest_Bader_charge_e": 0.35}}], "at_the_boundary": [{"form": "in place of Ru, 1.2 Å from the plane", "such_places_per_nm2": 16.92, "r²SCAN": {"site_without_the_guest": {"neighbours": "11 Ru at a mean 2.66 Å", "Voronoi_volume_A3": 13.8}, "guest_to_neighbours_A": {"Ru": [2.49, 2.58, 2.59, 2.62, 2.63, 2.64, 2.67, 2.67, 2.69, 2.75, 2.8]}, "guest_Voronoi_volume_A3": 13.7, "largest_move_of_the_host_A": 0.06, "guest_Bader_charge_e": 0.38, "segregation_energy_eV": -0.33}}, {"form": "in place of Ru, on the plane (the roomiest site)", "such_places_per_nm2": 8.46, "r²SCAN": {"site_without_the_guest": {"neighbours": "12 Ru at a mean 2.71 Å", "Voronoi_volume_A3": 14.2}, "guest_to_neighbours_A": {"Ru": [2.58, 2.69, 2.69, 2.69, 2.69, 2.7, 2.7, 2.71, 2.71, 2.74, 2.81, 2.82]}, "guest_Voronoi_volume_A3": 14.2, "largest_move_of_the_host_A": 0.04, "guest_Bader_charge_e": 0.31, "segregation_energy_eV": -0.21}}, {"form": "in place of Ru, 3.5 Å from the plane (the tightest site)", "such_places_per_nm2": 16.92, "r²SCAN": {"site_without_the_guest": {"neighbours": "12 Ru at a mean 2.67 Å", "Voronoi_volume_A3": 13.4}, "guest_to_neighbours_A": {"Ru": [2.6, 2.61, 2.64, 2.64, 2.65, 2.65, 2.65, 2.67, 2.69, 2.7, 2.76, 2.76]}, "guest_Voronoi_volume_A3": 13.4, "largest_move_of_the_host_A": 0.05, "guest_Bader_charge_e": 0.36, "segregation_energy_eV": -0.11}}, {"form": "in place of Ru, 2.3 Å from the plane", "such_places_per_nm2": 16.92, "r²SCAN": {"site_without_the_guest": {"neighbours": "12 Ru at a mean 2.68 Å", "Voronoi_volume_A3": 13.6}, "guest_to_neighbours_A": {"Ru": [2.59, 2.64, 2.64, 2.65, 2.65, 2.67, 2.69, 2.69, 2.73, 2.73, 2.73, 2.73]}, "guest_Voronoi_volume_A3": 13.6, "largest_move_of_the_host_A": 0.03, "guest_Bader_charge_e": 0.34, "segregation_energy_eV": -0.08}}, {"form": "interstitial, on the plane", "such_places_per_nm2": 8.46, "r²SCAN": {"nearest_site_of_the_clean_cell_A": 1.87, "guest_to_neighbours_A": {"Ru": [2.21, 2.24, 2.24, 2.25, 2.3, 2.3, 2.56, 2.56]}, "guest_Voronoi_volume_A3": 10.4, "largest_move_of_the_host_A": 0.42, "guest_Bader_charge_e": 1.37, "segregation_energy_eV": 1.36}}], "lowest_form": {"segregation_energy_eV": {"r²SCAN": -0.33, "PBEsol": -0.35, "RPBE": -0.32}, "agreement": "The methods agree on the sign. In r²SCAN, PBEsol and RPBE the boundary binds the guest. They span 0.03 eV, or 9% of the largest."}, "cohesion": {"method": "The cell is parted at the weakest cut that was found for the clean boundary (others may be as weak) by 13 Å of vacuum, with a dipole correction, and relaxed. The change in the work of separation is the guest's energy on the faces less that in its lowest form at the boundary (Rice and Wang's measure), so a positive one strengthens it and a negative one embrittles it. This is ideal brittle parting, with no plasticity, and it matters only as far as the guest gathers there. r²SCAN relaxed 2 of the potential's forms on the faces.", "lab_check": "This sort passed its lab check, of the sign of a guest's effect on cohesion in metals. Most of those measurements are loose, and the size of the change is unchecked.", "doubts": ["Some of these results are doubtful; see the notes after them."], "with_the_guest_in_its_lowest_form_on_or_just_under_either_face": {"form": "in place of Ru, in the outermost plane of a face", "r²SCAN": {"site_without_the_guest": {"neighbours": "7 Ru at a mean 2.61 Å"}, "guest_to_neighbours_A": {"Ru": [2.51, 2.52, 2.55, 2.56, 2.56, 2.63, 2.64]}, "largest_move_of_the_host_A": 0.09, "guest_Bader_charge_e": 0.21, "change_in_work_function_eV": -0.03, "segregation_energy_eV": -1.66}, "change_in_work_of_separation_eV_per_guest": {"r²SCAN": -1.33, "PBEsol": -1.31, "RPBE": -1.17}, "at_this_coverage": {"r²SCAN": {"J_m2": -0.23, "percent_of_the_clean_work": -3.7}}, "agreement": "The methods agree on the sign. In r²SCAN, PBEsol and RPBE it lowers the work of separation of the boundary. They span 0.16 eV, or 12% of the largest."}, "with_the_guest_left_where_that_cut_finds_it": "the same form", "notes_on_the_results": {"doubts": ["In r²SCAN, on the faces, the cell without the guest is magnetic, which may be an artefact."]}}, "structure": {"about": "The lowest form at the boundary, relaxed in r²SCAN, in Å, from the guest outwards. The boundary is normal to z.", "cell": [[9.367, 5.048, 0.0], [0.0, 10.095, 0.0], [0.0, 0.0, 25.381]], "atoms": "Si 0.00 0.00 0.00; Ru -0.01 0.02 2.49; Ru -0.80 1.12 -2.19; Ru 1.51 1.84 -1.01; Ru -0.79 -2.50 0.07; Ru 0.00 -1.42 -2.22; Ru 2.33 -0.69 -1.04; Ru -2.37 -0.70 -1.02; Ru 1.53 -1.78 1.29; Ru -0.83 2.55 0.04; Ru -2.32 0.73 1.29; Ru 2.34 0.76 1.32; Ru -0.82 -2.51 2.55; Ru 1.54 0.39 -3.32; Ru -0.82 2.55 2.55; Ru 1.52 -3.23 -1.01; Ru -3.16 1.83 -1.02; Ru 1.52 3.28 1.30; Ru -3.17 -1.78 1.30; Ru -0.02 3.63 -2.19; Ru 1.52 1.83 3.62; Ru 2.33 -0.69 3.62; Ru -2.35 -0.69 3.62; Ru -0.81 -0.34 -4.48; Ru 2.32 -2.13 -3.32; Ru -0.81 -3.94 -2.20; Ru -3.14 0.39 -3.32; Ru 3.88 1.12 -2.20; Ru -2.36 -2.13 -3.32; Ru 3.86 -2.51 0.06; Ru -3.16 -3.22 -1.02; Ru 3.87 2.55 0.06; Ru 4.67 0.02 0.06; Ru -3.17 3.27 1.31; Ru -0.80 1.11 4.79; Ru -0.02 2.18 -4.48; Ru -0.02 -1.40 4.79; Ru 2.32 2.92 -3.32; Ru -2.37 2.92 -3.32; Ru -0.01 -5.03 0.06; Ru 2.34 4.35 -1.02; Ru -2.36 -4.30 1.31; Ru 1.52 -3.22 3.63; Ru -3.17 1.84 3.63; Ru 3.86 -2.50 2.55; Ru 3.88 2.54 2.55; Ru -0.02 -2.87 -4.46; Ru 4.68 0.02 2.55; Ru 4.66 -1.41 -2.19; Ru -0.01 -5.03 2.56; Ru -3.16 -3.21 3.63; Ru 1.54 -1.05 -5.60; Ru 3.88 -0.34 -4.48; Ru -0.02 3.64 4.81; Ru 1.54 0.39 5.92; Ru 2.34 4.35 3.63; Ru 2.32 1.47 -5.60; Ru -2.36 1.47 -5.60; Ru -0.81 -3.93 4.81; Ru 3.87 1.11 4.81; Ru -2.34 -5.74 -1.02; Ru 4.68 3.64 -2.19; Ru 2.34 5.79 1.32; Ru -3.14 -1.06 -5.60; Ru -3.14 -4.66 -3.31; Ru 1.54 5.44 -3.32; Ru 2.32 -2.13 5.93; Ru -3.14 0.39 5.92; Ru -2.37 -2.13 5.93; Ru -0.02 0.73 -6.76; Ru 4.66 2.18 -4.48; Ru 4.66 -1.41 4.81; Ru 4.68 5.07 0.06; Ru 2.32 2.92 5.92; Ru -2.36 2.91 5.92; Ru 1.54 3.99 -5.59; Ru -0.80 -1.79 -6.76; Ru 2.32 -3.58 -5.61; Ru -0.80 -5.39 -4.47; Ru -2.36 -3.58 -5.60; Ru -0.80 -0.34 7.08; Ru -2.35 -5.74 3.63; Ru 4.68 5.07 2.55; Ru -0.02 2.18 7.08; Ru -0.80 3.26 -6.76; Ru 3.88 4.70 -4.48; Ru 3.88 6.16 -2.20; Ru 4.66 3.64 4.81; Ru -0.02 -2.86 7.08; Ru 3.88 -1.79 -6.76; Ru -0.02 -4.32 -6.76; Ru 3.88 -0.35 7.08; Ru -3.15 -4.65 5.93; Ru 1.54 5.44 5.92; Ru 2.32 0.01 -7.88; Ru -2.36 0.01 -7.88; Ru 4.66 0.73 -6.76; Ru 1.53 -2.51 -7.88; Ru 1.54 -1.06 8.21; Ru 1.53 2.53 -7.88; Ru 3.88 3.25 -6.76; Ru 2.32 1.47 8.21; Ru -2.36 1.47 8.21; Ru 3.87 6.16 4.81; Ru 4.66 2.18 7.09; Ru -3.15 -2.51 -7.88; Ru -3.15 -1.06 8.21; Ru -3.15 2.53 -7.88; Ru -3.15 -6.10 -5.60; Ru -0.81 -5.39 7.08; Ru -0.01 -0.71 -9.06; Ru 2.32 -3.58 8.21; Ru 1.54 3.99 8.21; Ru -2.36 -3.58 8.21; Ru -0.82 1.81 -9.06; Ru 3.88 4.70 7.08; Ru -0.02 0.73 9.37; Ru -0.80 -1.79 9.37; Ru 2.32 5.06 -7.88; Ru -2.36 -5.04 -7.88; Ru -0.82 -3.24 -9.06; Ru 4.67 7.22 -4.48; Ru -0.80 3.25 9.37; Ru 3.86 1.81 -9.06; Ru 4.66 5.78 -6.76; Ru 0.00 4.33 -9.07; Ru 4.68 -0.71 -9.06; Ru 3.88 -1.79 9.37; Ru 1.52 1.10 -10.14; Ru -0.02 -4.32 9.37; Ru 4.66 0.73 9.37; Ru 2.33 -1.42 -10.14; Ru -2.35 -1.42 -10.14; Ru 3.88 3.25 9.37; Ru -3.16 1.10 -10.14; Ru -3.15 -6.11 8.21; Ru 2.32 0.01 10.49; Ru -2.36 0.01 10.49; Ru 1.53 -2.51 10.49; Ru 1.53 2.53 10.49; Ru 1.52 -3.95 -10.14; Ru 2.33 3.62 -10.14; Ru -2.35 3.62 -10.14; Ru 4.68 4.33 -9.06; Ru 4.66 7.23 7.09; Ru -3.15 -2.51 10.49; Ru -3.15 2.53 10.49; Ru -3.16 -3.95 -10.14; Ru -0.82 0.37 -11.39; Ru -0.01 -2.16 -11.39; Ru 0.00 -0.71 11.67; Ru -0.01 2.89 -11.39; Ru -0.82 1.81 11.67; Ru -2.36 -5.04 10.49; Ru 2.32 5.06 10.49; Ru 4.66 5.78 9.37; Ru 3.86 6.86 -9.06; Ru 3.86 0.37 -11.39; Ru -0.82 -3.24 11.67; Ru -0.82 -4.68 -11.39; Ru 3.86 1.81 11.67; Ru -0.01 4.34 11.67; Ru 4.68 -2.16 -11.39; Ru 4.68 -0.71 11.67; Ru 4.68 2.89 -11.39; Ru 1.52 1.10 -12.64; Ru 2.33 -1.42 -12.64; Ru -2.35 -1.42 -12.64; Ru -3.16 1.10 -12.64; Ru 3.86 5.42 -11.39; Ru 4.68 4.34 11.67; Ru 1.52 -3.95 -12.64; Ru 2.33 3.62 -12.64; Ru -2.35 3.62 -12.64; Ru -3.16 -3.95 -12.64; Ru 3.86 6.86 11.67"}, "run_times": ["relaxations with the learned potential PET-MAD, which propose the guest's sites, 3 runs (96 to 176 atoms): 144 to 663 s each on 16 vCPUs (AMD EPYC).", "r²SCAN relaxation, 4 runs (96 to 176 atoms): 79 to 292 s each on 8 vCPUs (AMD EPYC).", "r²SCAN single point, with a search for lower electronic states, in the DFT code, 2 runs (96 atoms): 659 to 755 s each on 8 vCPUs (AMD EPYC).", "PBEsol stresses of the perfect crystal, for its lattice, in the DFT code (2 atoms): 13 s on 16 vCPUs (AMD EPYC).", "PBEsol single point, with a search for lower electronic states, in the DFT code, 2 runs (96 atoms): 295 to 334 s each on 8 vCPUs (AMD EPYC).", "RPBE stresses of the perfect crystal, for its lattice, in the DFT code (2 atoms): 13 s on 16 vCPUs (AMD EPYC).", "RPBE single point, with a search for lower electronic states, in the DFT code, 2 runs (96 atoms): 255 to 441 s each on 8 vCPUs (AMD EPYC).", "r²SCAN relaxation, 6 runs (176 to 177 atoms): 199 to 372 s each on 16 vCPUs (AMD EPYC, Intel Xeon).", "r²SCAN single point, with a search for lower electronic states, in the DFT code, 4 runs (176 to 177 atoms): 58 to 324 s each on one H200.", "r²SCAN single point, with a search for lower electronic states, in the DFT code, 5 runs (176 to 177 atoms): 1,235 to 2,180 s each on 16 vCPUs (AMD EPYC, Intel Xeon).", "PBEsol single point, with a search for lower electronic states, in the DFT code (176 atoms): 757 s on 16 vCPUs (Intel Xeon).", "PBEsol single point, with a search for lower electronic states, in the DFT code, 3 runs (176 atoms): 25 to 26 s each on one H200.", "RPBE single point, with a search for lower electronic states, in the DFT code (176 atoms): 804 s on 16 vCPUs (AMD EPYC).", "RPBE single point, with a search for lower electronic states, in the DFT code, 3 runs (176 atoms): 29 to 32 s each on one H200.", "r²SCAN relaxation, in which at least one calculation stopped for want of memory, 3 runs: 288 to 4,054 s each on 16 vCPUs (AMD EPYC, Intel Xeon).", "r²SCAN relaxation, 4 runs (176 to 177 atoms): 68 to 193 s each on one H200."]}